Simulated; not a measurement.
{"material": "Pnma CoB(001) on Pnma LaYO₃(110)", "family": "metals on semiconductors and insulators", "design": {"substrate": "LaYO3", "film": "CoB", "fit": 1}, "method": "One abrupt interface between two stoichiometric slabs in vacuum, at 0 K, with the film strained to the substrate. Indices are on the axes of each space group's standard setting. Each crystal was relaxed beforehand in r²SCAN+rVV10 in VASP. The learned potential PET-MAD ranked its faces and endings, and with D3 chose the arrangement, and but for magnetic metals and some other magnets set the film's thinning and inner displacements and each slab's far face, which DFT holds as they are. r²SCAN+rVV10 in our DFT code (PAW, 480 eV, dipole correction) relaxed up to 6 Å on each side of the interface, and the same atoms of each slab alone, for up to three pairs of endings. The values are those of the pair with the highest work of separation less the cost of its two cuts, which is the potential's less what the bare slabs gain in DFT. Band edges are those of the unstrained bulk crystals in HSE06, plus any spin–orbit shift from r²SCAN in VASP, lined up by the atoms' potentials in each slab's middle, and followed to the interface along any field there.", "check_against_measurements": {"summary": "The barriers were compared with published measurements on 249 pairs, whatever face was measured and with a pair's two barriers related by its measured gap, and were 0.45 eV off for electrons and 0.53 for holes (root mean square), with the largest misses on wide gaps. Their differences between two substrates under one metal beat predicting none, though for electrons only narrowly without the gaps of over 5 eV, but those between two metals on one substrate didn't: they were 0.44 eV off against 0.38, though 70% of those measured at 0.2 eV or more had the right sign. The works were compared with those of 62 pairs, mostly from liquid drops on ceramics or glass and then raised by 28% (the median by which the solid metals' calculated surface energies exceed their liquids' measured surface tensions), and were 0.76 J/m² too high on average, most of all on nitrides, SiC and diamond, and their differences were worse than predicting none (1.04 against 0.54 J/m²). The dipole is unchecked. Where two metals' barriers were calculated to differ by 0.65 eV or more, the measured difference was typically a third of that, so a ranking of metals is the calculation's, and may not hold in real contacts. The 25 electron barriers that were calculated at 0.6 eV or less, with 1.5 eV or more for holes, were 0.5 eV too low on average. About a fifth of the library was added after this comparison: most of its magnets, ordered alloys and semimetals, every crystal of over 24 atoms, and those with Pr, Nd or a noble gas. Eleven electron barriers with those metals, seven of them Cr's, were then 0.77 eV off, or 0.43 without Cr on BN, which was 2.2 eV too low. Three more were stopped unfinished.", "properties": {"electron barrier": {"bar": "missed, with an error in a change of substrate of 0.63 eV, against a bar of 0.40 and 1.31 for predicting no change", "least_change_taken_as_resolved": "0.65 eV"}, "hole barrier": {"bar": "missed, with an error in a change of substrate of 0.80 eV, against a bar of 0.40 and 1.71 for predicting no change", "least_change_taken_as_resolved": "0.8 eV"}}, "failed": {"a barrier's change between two metals on one substrate": "an error of 0.44 eV, against a bar of 0.40 and 0.38 for predicting no change", "work of separation": "an error in a change of 1.04 J/m², against a bar of 0.45 and 0.54 for predicting no change"}}, "known_limit": "Against measurements of liquid metals on crystals with a gap, this method's works of separation did worse than predicting no change. They are those of ideal, clean faces, and can be many times the measured ones, above all on diamond, SiC and nitrides.", "warnings": ["Nothing tests how far the two crystals would react in time, or whether this interface could be grown. Other faces, endings or oxygen contents can give very different values."], "caution": "Some of these results are doubtful; see the notes after them.", "substrate": {"formula": "LaYO3", "space_group": "Pnma", "lattice_lengths_A": [6.075, 8.487, 5.868], "face": "(110)", "cells_in_the_ending": 1, "outer_planes_before_relaxing": "La, O₂ at 0.4 Å, O at 0.9 Å, Y₂ at 1.5 Å (the cut goes through a plane of LaO₃, and leaves it partly filled, with O₂)", "on_the_relaxed_bare_face": "each element's outermost atom lies at a depth of 0.0 Å for La, 0.2 Å for O and 1.3 Å for Y", "hse06_gap_eV": 6.36, "r2scan_rvv10_gap_without_spin_orbit_coupling_eV": 4.99, "spin_orbit_coupling_included": true, "bare_ionisation_energy_eV": 5.28, "bare_electron_affinity_eV": -1.08}, "film": {"formula": "CoB", "space_group": "Pnma", "lattice_lengths_A": [5.106, 3.041, 3.88], "face": "(001)", "cells_in_the_ending": 1, "outer_planes_before_relaxing": "CoB, CoB at 1.0 Å, CoB at 1.9 Å, CoB at 2.9 Å", "on_the_relaxed_bare_face": "each element's outermost atom lies at a depth of 0.0 Å for Co and 0.1 Å for B", "note": "The lattice lengths are the unstrained crystal's, and the bare levels the strained film's.", "bare_work_function_eV": 4.93}, "fit": "4 cells of CoB(001) on 1 of LaYO₃(110), with [1-10] along [001], in 61.2 Å² and 176 atoms; the film is strained by +0.8% and −2.1% in the plane and +0.8% along its normal", "values": {"electron_barrier_eV": 3.38, "hole_barrier_eV": 2.98, "work_of_separation_J_per_m2": 1.88, "shortest_distance_across_A": 1.37, "interface_dipole_eV": 2.63}, "standard_errors": {}, "definitions": {"electron_barrier_eV": "The substrate's conduction edge less the Fermi level.", "hole_barrier_eV": "The Fermi level less the substrate's valence edge.", "work_of_separation_J_per_m2": "The energy to part the interface into two relaxed slabs, with the film still strained.", "shortest_distance_across_A": "The shortest distance between an atom of the substrate and one of the film.", "interface_dipole_eV": "How far joining raises the film's levels against the substrate's, from where a common vacuum level puts them."}, "search": ["the learned potential PET-MAD, with D3's dispersion, relaxed 64 placings of 2 pairs of endings, and has a work of separation of 1.84 J/m² for this one", "LaYO₃ ends, before relaxing and in one cell of its face, in La, O₂ at 0.4 Å, O at 0.9 Å, Y₂ at 1.5 Å (the cut goes through a plane of LaO₃, and leaves it partly filled, with O₂)", "CoB ends, before relaxing and in one cell of its face, in CoB, CoB at 1.0 Å, CoB at 1.9 Å, CoB at 2.9 Å"], "other_endings": ["in the same DFT with CoB ending in another arrangement of the same planes, which ranks 0.31 J/m² behind: electron barrier 3.44 eV, hole barrier 2.91 eV, dipole +2.85 eV and work of separation 1.66 J/m², with a bare work function of 5.22 eV for CoB and Co–O nearest across (its joined cell's furthest atom, of B, moved 0.93 Å)"], "bonding": "shortest distance across 1.37 Å (B–O, the film's atom first); contacts within 1.17 times their covalent radii and 0.7 Å of both atoms' shortest: B–O 1.6 per nm² at 1.37 Å, Co–O 3.3 per nm² at 1.90–1.93 Å, Co–La 3.3 per nm² at 2.47–3.14 Å, B–Y 4.9 per nm² at 2.96–3.17 Å, B–La 1.6 per nm² at 3.09 Å, Co–Y 4.9 per nm² at 3.30–3.40 Å", "structure": {"cell_A": [[5.868, 0.0, 0.0], [0.0, 10.437, 0.0], [0.0, 0.0, 44.8]], "symbols": "La O O O Y Y O O La O O La O O Y Y O O La O O La O O Y Y O O La O O La O O Y Y O O La O O La O O Y Y O O La O O La O O Y Y O O La O O La O O Y Y O O La O O La O O Y Y O O O La B Co Co B B Co Co B B Co Co B B Co Co B B Co Co B B Co Co B B Co Co B B Co Co B B Co Co B B Co Co B B Co Co B B Co Co B B Co Co B B Co Co B B Co Co B B Co Co B B Co Co B B Co Co B B Co Co B B Co Co B B Co Co B B Co Co B B Co Co B B Co Co B", "substrate_atoms": 80, "positions_from_the_learned_potential_A": [[0.0, 0.41, 6.63], [0.98, 8.81, 6.96], [3.73, 0.08, 7.04], [5.11, 2.58, 7.32], [3.12, 2.03, 8.01], [0.06, 7.21, 8.05], [1.22, 0.8, 8.56], [2.2, 3.8, 8.9], [2.73, 9.2, 8.79], [4.95, 5.61, 9.21], [1.75, 7.03, 9.27], [0.0, 3.44, 9.36], [5.05, 8.65, 9.38], [4.03, 1.31, 9.8], [5.86, 0.15, 10.43], [2.99, 5.4, 10.26], [1.8, 9.46, 10.98], [0.74, 2.08, 11.34], [0.1, 7.22, 11.39], [4.04, 3.84, 11.56], [1.2, 5.17, 11.69], [3.01, 1.76, 11.88], [3.7, 6.89, 11.9], [4.74, 10.0, 12.22], [2.93, 8.84, 12.83], [0.0, 3.62, 12.83], [1.13, 7.68, 13.45], [2.17, 0.34, 13.77], [2.84, 5.52, 13.82], [4.74, 2.06, 14.0], [1.81, 3.41, 14.13], [5.77, 10.39, 14.32], [5.1, 5.13, 14.37], [4.06, 8.23, 14.69], [0.0, 7.07, 15.3], [2.93, 1.85, 15.3], [1.81, 5.91, 15.92], [0.76, 9.01, 16.24], [0.09, 3.75, 16.29], [4.06, 0.29, 16.47], [1.13, 1.64, 16.6], [3.03, 8.62, 16.78], [3.7, 3.37, 16.84], [4.74, 6.47, 17.16], [2.93, 5.3, 17.77], [0.0, 0.08, 17.77], [1.13, 4.14, 18.39], [2.17, 7.24, 18.71], [2.84, 1.99, 18.76], [4.74, 8.96, 18.94], [1.81, 10.31, 19.07], [5.77, 6.85, 19.25], [5.1, 1.6, 19.3], [4.06, 4.7, 19.63], [0.0, 3.54, 20.24], [2.93, 8.75, 20.24], [1.72, 2.28, 20.88], [0.8, 5.44, 21.22], [0.11, 0.2, 21.3], [4.18, 7.21, 21.35], [1.17, 8.58, 21.61], [3.1, 5.19, 21.79], [3.69, 10.3, 21.69], [4.67, 3.02, 22.05], [2.97, 1.76, 22.58], [0.09, 6.96, 22.81], [1.23, 0.62, 23.48], [2.3, 3.55, 24.11], [2.89, 8.92, 23.66], [4.69, 5.39, 23.75], [2.1, 6.65, 23.78], [5.76, 3.29, 24.14], [5.09, 8.51, 24.14], [4.31, 1.05, 24.28], [0.0, 10.15, 25.29], [3.13, 5.4, 25.3], [2.13, 9.68, 25.72], [0.45, 1.77, 26.17], [4.41, 3.73, 25.96], [2.85, 1.82, 25.87], [5.46, 0.35, 38.15], [0.02, 8.8, 38.17], [3.81, 10.02, 37.4], [3.29, 1.64, 37.37], [0.79, 8.33, 36.38], [0.25, 10.39, 36.29], [3.9, 1.27, 35.38], [4.43, 9.65, 35.37], [5.46, 0.35, 34.4], [0.13, 8.72, 34.4], [3.79, 10.04, 33.45], [3.26, 1.65, 33.44], [0.77, 8.34, 32.46], [0.24, 10.39, 32.45], [3.92, 1.27, 31.48], [4.43, 9.64, 31.5], [5.46, 0.34, 30.51], [0.12, 8.71, 30.52], [3.75, 9.94, 29.62], [3.27, 1.66, 29.61], [0.74, 8.35, 28.51], [0.21, 10.37, 28.57], [4.03, 1.08, 27.9], [4.46, 9.59, 27.76], [3.99, 8.18, 38.15], [4.42, 6.19, 38.17], [2.35, 7.41, 37.4], [1.82, 9.47, 37.37], [5.2, 5.72, 36.38], [4.65, 7.78, 36.29], [2.44, 9.1, 35.38], [2.96, 7.05, 35.37], [4.0, 8.17, 34.4], [4.53, 6.11, 34.4], [2.33, 7.43, 33.45], [1.8, 9.48, 33.44], [5.17, 5.73, 32.46], [4.64, 7.78, 32.45], [2.42, 9.08, 31.52], [2.96, 7.03, 31.49], [4.0, 8.15, 30.54], [4.51, 6.12, 30.52], [2.32, 7.48, 29.55], [1.77, 9.48, 29.5], [5.09, 5.78, 28.5], [4.61, 7.77, 28.49], [2.51, 9.11, 27.52], [2.94, 7.05, 27.71], [2.52, 5.57, 38.15], [2.95, 3.58, 38.17], [0.88, 4.8, 37.4], [0.35, 6.86, 37.37], [3.73, 3.11, 36.38], [3.18, 5.17, 36.29], [0.97, 6.49, 35.38], [1.49, 4.44, 35.37], [2.53, 5.56, 34.4], [3.06, 3.51, 34.4], [0.86, 4.82, 33.45], [0.33, 6.87, 33.44], [3.7, 3.12, 32.46], [3.17, 5.17, 32.45], [0.97, 6.49, 31.48], [1.5, 4.44, 31.49], [2.52, 5.56, 30.51], [3.09, 3.54, 30.57], [0.79, 4.82, 29.57], [0.3, 6.88, 29.5], [3.74, 3.12, 28.63], [3.09, 5.17, 28.53], [1.07, 6.41, 27.7], [1.43, 4.43, 27.69], [1.06, 2.96, 38.15], [1.49, 0.97, 38.17], [5.28, 2.19, 37.4], [4.75, 4.25, 37.37], [2.26, 0.5, 36.38], [1.72, 2.56, 36.29], [5.37, 3.88, 35.38], [0.03, 1.83, 35.37], [1.06, 2.96, 34.4], [1.6, 0.9, 34.4], [5.26, 2.21, 33.45], [4.73, 4.26, 33.44], [2.23, 0.52, 32.46], [1.7, 2.56, 32.45], [5.38, 3.87, 31.5], [0.04, 1.82, 31.48], [1.09, 2.96, 30.54], [1.59, 0.89, 30.53], [5.34, 2.23, 29.53], [4.7, 4.29, 29.52], [2.19, 0.56, 28.59], [1.78, 2.66, 28.63], [5.34, 4.06, 27.6], [0.33, 1.7, 27.53]], "relaxed_positions_A": [[0.0, 0.41, 6.63], [0.98, 8.81, 6.96], [3.73, 0.08, 7.04], [5.11, 2.58, 7.32], [3.12, 2.03, 8.01], [0.06, 7.21, 8.05], [1.22, 0.8, 8.56], [2.2, 3.8, 8.9], [2.73, 9.2, 8.79], [4.95, 5.61, 9.21], [1.75, 7.03, 9.27], [0.0, 3.44, 9.36], [5.05, 8.65, 9.38], [4.03, 1.31, 9.8], [5.86, 0.15, 10.43], [2.99, 5.4, 10.26], [1.8, 9.46, 10.98], [0.74, 2.08, 11.34], [0.1, 7.22, 11.39], [4.04, 3.84, 11.56], [1.2, 5.17, 11.69], [3.01, 1.76, 11.88], [3.7, 6.89, 11.9], [4.74, 10.0, 12.22], [2.93, 8.84, 12.83], [0.0, 3.62, 12.83], [1.13, 7.68, 13.45], [2.17, 0.34, 13.77], [2.84, 5.52, 13.82], [4.74, 2.06, 14.0], [1.81, 3.41, 14.13], [5.77, 10.39, 14.32], [5.1, 5.13, 14.37], [4.06, 8.23, 14.69], [0.0, 7.07, 15.3], [2.93, 1.85, 15.3], [1.81, 5.91, 15.92], [0.76, 9.01, 16.24], [0.09, 3.75, 16.29], [4.06, 0.29, 16.47], [1.13, 1.64, 16.6], [3.03, 8.62, 16.78], [3.7, 3.37, 16.84], [4.74, 6.47, 17.16], [2.93, 5.3, 17.77], [0.0, 0.08, 17.77], [1.13, 4.14, 18.39], [2.17, 7.24, 18.71], [2.84, 1.99, 18.76], [4.74, 8.96, 18.94], [1.81, 10.31, 19.07], [5.77, 6.85, 19.25], [5.1, 1.6, 19.3], [4.06, 4.7, 19.63], [0.0, 3.54, 20.24], [2.93, 8.75, 20.24], [1.73, 2.31, 20.89], [0.8, 5.43, 21.23], [0.1, 0.19, 21.31], [4.18, 7.23, 21.37], [1.17, 8.58, 21.6], [3.1, 5.19, 21.78], [3.68, 10.31, 21.69], [4.7, 2.97, 22.05], [2.97, 1.76, 22.58], [0.1, 6.95, 22.82], [1.24, 0.66, 23.52], [2.31, 3.56, 24.07], [2.92, 8.92, 23.65], [4.71, 5.37, 23.74], [2.11, 6.65, 23.77], [5.76, 3.26, 24.13], [5.12, 8.53, 24.11], [4.31, 1.02, 24.3], [0.03, 10.12, 25.3], [3.15, 5.38, 25.27], [2.14, 9.7, 25.73], [0.42, 1.74, 26.21], [4.4, 3.73, 25.96], [2.84, 1.81, 25.85], [5.44, 0.36, 38.21], [0.0, 8.81, 38.22], [3.79, 10.03, 37.45], [3.27, 1.65, 37.43], [0.77, 8.34, 36.43], [0.23, 10.4, 36.35], [3.88, 1.28, 35.43], [4.41, 9.67, 35.43], [5.44, 0.36, 34.46], [0.11, 8.74, 34.45], [3.77, 10.05, 33.5], [3.24, 1.66, 33.5], [0.75, 8.35, 32.51], [0.22, 10.4, 32.51], [3.88, 1.28, 31.55], [4.42, 9.64, 31.55], [5.43, 0.36, 30.55], [0.12, 8.71, 30.54], [3.73, 9.95, 29.66], [3.23, 1.68, 29.66], [0.71, 8.37, 28.53], [0.18, 10.39, 28.61], [3.98, 1.12, 27.93], [4.45, 9.6, 27.82], [3.97, 8.19, 38.21], [4.4, 6.2, 38.22], [2.33, 7.42, 37.45], [1.8, 9.48, 37.43], [5.18, 5.73, 36.43], [4.63, 7.79, 36.35], [2.42, 9.11, 35.43], [2.94, 7.06, 35.43], [3.98, 8.19, 34.46], [4.51, 6.13, 34.45], [2.31, 7.44, 33.5], [1.78, 9.49, 33.5], [5.15, 5.74, 32.51], [4.62, 7.79, 32.51], [2.4, 9.1, 31.57], [2.95, 7.04, 31.54], [3.99, 8.15, 30.58], [4.51, 6.11, 30.53], [2.3, 7.49, 29.6], [1.74, 9.5, 29.55], [5.07, 5.79, 28.52], [4.57, 7.79, 28.55], [2.48, 9.12, 27.54], [2.93, 7.06, 27.76], [2.5, 5.58, 38.21], [2.93, 3.59, 38.22], [0.86, 4.81, 37.45], [0.33, 6.87, 37.43], [3.71, 3.12, 36.43], [3.16, 5.18, 36.35], [0.95, 6.5, 35.43], [1.47, 4.45, 35.43], [2.51, 5.58, 34.46], [3.04, 3.52, 34.45], [0.84, 4.83, 33.5], [0.31, 6.88, 33.5], [3.68, 3.14, 32.51], [3.15, 5.18, 32.51], [0.93, 6.51, 31.54], [1.48, 4.45, 31.54], [2.49, 5.58, 30.55], [3.08, 3.53, 30.59], [0.77, 4.82, 29.61], [0.28, 6.9, 29.53], [3.72, 3.11, 28.65], [3.04, 5.17, 28.56], [1.05, 6.45, 27.71], [1.37, 4.45, 27.72], [1.04, 2.97, 38.21], [1.47, 0.98, 38.22], [5.26, 2.2, 37.45], [4.73, 4.26, 37.43], [2.24, 0.51, 36.43], [1.7, 2.57, 36.35], [5.35, 3.89, 35.43], [0.01, 1.84, 35.43], [1.04, 2.97, 34.46], [1.58, 0.91, 34.45], [5.24, 2.22, 33.5], [4.71, 4.27, 33.5], [2.21, 0.53, 32.51], [1.68, 2.58, 32.51], [5.35, 3.89, 31.56], [0.02, 1.83, 31.53], [1.07, 2.97, 30.58], [1.58, 0.89, 30.56], [5.32, 2.26, 29.58], [4.67, 4.31, 29.57], [2.13, 0.59, 28.6], [1.74, 2.68, 28.66], [5.29, 4.06, 27.61], [0.35, 1.67, 27.58]], "largest_force_eV_per_A": 0.033}, "notes_on_the_results": {"warnings": ["LaYO₃'s bare levels, and so the dipole, are those of its partly filled plane, and may be far from a real surface's. So may the line-up, where the crystals hardly bond."]}, "run_times": ["structure search with the learned potential PET-MAD and D3 (176 atoms): 451 s on 16 vCPUs (AMD EPYC).", "r²SCAN+rVV10 potentials and edges of a bulk crystal in our DFT code (20 atoms): 8 s on 16 vCPUs (AMD EPYC).", "HSE06 band edges of a bulk crystal in our DFT code (20 atoms): 29 s on 60 vCPUs (AMD EPYC).", "r²SCAN+rVV10 relaxation of a slab in our DFT code, 5 runs (80 to 176 atoms): 146 to 1,190 s each on 16 vCPUs (AMD EPYC, Intel Xeon).", "r²SCAN+rVV10 single point of a slab in our DFT code, 5 runs (80 to 176 atoms): 116 to 478 s each on 16 vCPUs (AMD EPYC, Intel Xeon)."]}